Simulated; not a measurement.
{"material": "I4₁/amd BaCu₂O₂(001) on C2/m Gd₃BiO₃(100)", "family": "junctions of semiconductors and insulators", "design": {"substrate": "Gd3BiO3", "film": "BaCu2O2", "fit": 1}, "method": "One abrupt interface between two stoichiometric slabs in vacuum, at 0 K, with the film strained to the substrate. Indices are on the axes of each space group's standard setting. Each crystal was relaxed beforehand in r²SCAN+rVV10 in VASP. The learned potential PET-MAD ranked its faces and endings, and with D3 chose the arrangement, and but for magnetic metals and some other magnets set the film's thinning and inner displacements and each slab's far face, which DFT holds as they are. r²SCAN+rVV10 in our DFT code (PAW, 480 eV, dipole correction) relaxed up to 6 Å on each side of the interface, and the same atoms of each slab alone, for up to three pairs of endings. The values are those of the pair with the highest work of separation less the cost of its two cuts, which is the potential's less what the bare slabs gain in DFT. Band edges are those of the unstrained bulk crystals in HSE06, plus any spin–orbit shift from r²SCAN in VASP, lined up by the atoms' potentials in each slab's middle, and followed to the interface along any field there.", "check_against_measurements": {"summary": "The valence offsets were compared with published measurements on 103 pairs, whatever face was measured, and the conduction offsets on 40, many of them derived from measured gaps. They were 0.91 and 0.93 eV off (root mean square). Half of the valence offsets were within 0.38 eV, but 19 missed by over 1 eV, and the worst by 3.9 eV. Sorted afterwards, those with a face that is said to be made neutral by a partly filled plane, or with a warning of a field, did no better than predicting no change, and those with a gap of over 6 eV were about 1.2 eV off. The work and the dipole are unchecked. About a fifth of the library was added after this comparison: most of its magnets, ordered alloys and semimetals, every crystal of over 24 atoms, and those with Pr, Nd or a noble gas.", "properties": {"valence offset": {"bar": "missed, with a mean error in a change of 0.92 eV, against a bar of 0.35 and 1.76 for predicting no change", "least_change_taken_as_resolved": "0.95 eV"}, "conduction offset": {"bar": "missed, with a mean error in a change of 0.70 eV, against a bar of 0.35 and 1.42 for predicting no change", "least_change_taken_as_resolved": "0.95 eV"}}}, "known_limit": "Where our DFT code holds a lanthanide's 4f shell in the core, it uses pslibrary's PAW files with an added f projector. That projector was set by agreement with VASP, so a repeat in VASP isn't wholly independent. Our DFT code often warns that a k-mesh, which is shifted off Γ, lacks the crystal's symmetry. For 107 bulk crystals with that warning, the HSE06 gaps were within 0.1 eV of VASP's. Its effect on the slabs is untested.", "warnings": ["Spin–orbit coupling may close or invert Gd₃BiO₃'s gap, which these edges don't allow for, so they may be out by a few tenths of an eV.", "The 4f electrons of Gd are held in the core, as for a trivalent atom, by pslibrary's PAW files with an added f projector that was set by agreement with VASP.", "Nothing tests how far the two crystals would react in time, or whether this interface could be grown. Other faces, endings or oxygen contents can give very different values."], "caution": "Some of these results are doubtful; see the notes after them.", "substrate": {"formula": "Gd3BiO3", "space_group": "C2/m", "lattice_lengths_A": [13.196, 3.935, 11.794], "face": "(100)", "cells_in_the_ending": 1, "outer_planes_before_relaxing": "O, Gd₂Bi at 0.7 Å, GdO at 1.1 Å, O at 1.5 Å", "on_the_relaxed_bare_face": "each element's outermost atom lies at a depth of 0.0 Å for O, 0.4 Å for Bi and 0.7 Å for Gd", "hse06_gap_eV": 0.62, "r2scan_rvv10_gap_without_spin_orbit_coupling_eV": 0.48, "spin_orbit_coupling_included": true, "bare_ionisation_energy_eV": 2.56, "bare_electron_affinity_eV": 1.94}, "film": {"formula": "BaCu2O2", "space_group": "I4_1/amd", "lattice_lengths_A": [5.693, 5.693, 10.027], "face": "(001)", "cells_in_the_ending": 1, "outer_planes_before_relaxing": "Cu, BaO₂ at 1.3 Å, Cu₂ at 2.5 Å (the cut goes through a plane of Cu₂, and leaves it partly filled, with Cu)", "on_the_relaxed_bare_face": "each element's outermost atom lies at a depth of 0.0 Å for Cu, 0.0 Å for O and 0.1 Å for Ba", "note": "The lattice lengths are the unstrained crystal's, and the bare levels the strained film's.", "hse06_gap_eV": 2.58, "r2scan_rvv10_gap_without_spin_orbit_coupling_eV": 1.58, "spin_orbit_coupling_included": true, "bare_ionisation_energy_eV": 4.04, "bare_electron_affinity_eV": 1.46}, "fit": "3 cells of BaCu₂O₂(001) on 2 of Gd₃BiO₃(100), with [110] along [010], in 92.8 Å² and 232 atoms; the film is strained by −2.2% and −2.3% in the plane and +2.2% along its normal", "values": {"valence_offset_eV": -2.81, "conduction_offset_eV": -0.84, "work_of_separation_J_per_m2": 1.41, "shortest_distance_across_A": 1.96, "interface_dipole_eV": -1.33, "alignment": "a broken gap (type III), with the lower conduction edge in BaCu₂O₂ and the higher valence edge in Gd₃BiO₃"}, "standard_errors": {"valence_offset_eV": 0.2, "conduction_offset_eV": 0.2, "interface_dipole_eV": 0.2}, "definitions": {"valence_offset_eV": "The film's valence edge less the substrate's.", "conduction_offset_eV": "The film's conduction edge less the substrate's.", "work_of_separation_J_per_m2": "The energy to part the interface into two relaxed slabs, with the film still strained.", "shortest_distance_across_A": "The shortest distance between an atom of the substrate and one of the film.", "interface_dipole_eV": "How far joining raises the film's levels against the substrate's, from where a common vacuum level puts them.", "standard_errors": "Rough allowances for tied endings, a field in a slab, charge in r²SCAN's bands or a semimetal's gap on the k-mesh. They aren't statistical, and leave out the method's own error."}, "search": ["the learned potential PET-MAD, with D3's dispersion, relaxed 32 placings, and has a work of separation of 1.52 J/m² for this one", "Gd₃BiO₃ ends, before relaxing and in one cell of its face, in O, Gd₂Bi at 0.7 Å, GdO at 1.1 Å, O at 1.5 Å", "BaCu₂O₂ ends, before relaxing and in one cell of its face, in Cu, BaO₂ at 1.3 Å, Cu₂ at 2.5 Å (the cut goes through a plane of Cu₂, and leaves it partly filled, with Cu)", "the potential has no spin, and was given Y in place of Gd"], "other_endings": [], "bonding": "shortest distance across 1.96 Å (Cu–O, the film's atom first); contacts within 1.17 times their covalent radii and 0.7 Å of both atoms' shortest: Cu–O 1.1 per nm² at 1.96 Å, O–Gd 4.3 per nm² at 2.22–2.43 Å, Cu–Bi 1.1 per nm² at 2.57 Å, Ba–O 1.1 per nm² at 2.57 Å, Cu–Gd 1.1 per nm² at 2.93 Å, Ba–Bi 1.1 per nm² at 3.17 Å", "structure": {"cell_A": [[-7.869, 0.0, 0.0], [-3.935, -11.794, 0.0], [0.0, 0.0, 56.0]], "symbols": "O Bi Gd Gd Gd O O O O Gd Gd Gd Bi O O Bi Gd Gd Gd O O O O Gd Gd Gd Bi O O Bi Gd Gd Gd O O O O Gd Gd Gd Bi O O Bi Gd Gd Gd O O O O Gd Gd Gd Bi O O Bi Gd Gd Gd O O O O Gd Gd Gd Bi O O Bi Gd Gd Gd O O O O Gd Gd Gd Bi O O Bi Gd Gd Gd O O O O Gd Gd Gd Bi O O Bi Gd Gd Gd O O O O Gd Gd Gd Bi O Cu O Ba O Cu Cu O Ba O Cu Cu O Ba O Cu Cu O Ba O Cu Cu O Ba O Cu Cu O Ba O Cu Cu O Ba O Cu Cu O Ba O Cu Cu O Ba O Cu Cu O Ba O Cu Cu O Ba O Cu Cu O Ba O Cu Cu O Ba O Cu Cu O Ba O Cu Cu O Ba O Cu Cu O Ba O Cu Cu O Ba O Cu Cu O Ba O Cu Cu O Ba O Cu Cu O Ba O Cu Cu O Ba O Cu Cu O Ba O Cu Cu O Ba O Cu Cu O Ba O Cu", "substrate_atoms": 112, "positions_from_the_learned_potential_A": [[-3.94, -8.83, 7.1], [-5.9, -3.73, 7.31], [-7.87, -6.65, 7.72], [-7.87, -1.17, 7.78], [-5.9, -9.48, 7.9], [-5.9, -0.04, 8.05], [-5.9, -7.32, 8.42], [-3.94, -5.97, 9.82], [-7.87, -1.45, 9.98], [-7.87, -3.8, 10.13], [-5.91, -0.3, 10.46], [-5.9, -6.72, 10.61], [-7.87, -9.6, 10.59], [-5.9, -4.24, 11.19], [-5.9, -0.42, 12.66], [-3.93, -6.85, 13.32], [-5.9, -9.69, 13.34], [-5.9, -4.28, 13.43], [-7.87, -0.87, 13.7], [-3.93, -3.19, 13.79], [-7.87, -10.49, 14.13], [-5.9, -9.11, 15.53], [-5.9, -4.61, 15.87], [-5.9, -6.93, 15.95], [-3.93, -3.52, 16.23], [-3.93, -9.9, 16.32], [-5.9, -0.95, 16.34], [-7.87, -7.38, 17.0], [-3.93, -3.58, 18.45], [-5.9, -10.01, 19.11], [-7.87, -1.05, 19.13], [-7.87, -7.44, 19.22], [-5.9, -4.03, 19.5], [-5.9, -6.35, 19.58], [-5.9, -1.85, 19.92], [-3.93, -0.47, 21.32], [-7.87, -7.77, 21.66], [-7.87, -10.08, 21.75], [-5.9, -6.67, 22.02], [-5.9, -1.27, 22.11], [-7.87, -4.11, 22.13], [-5.9, -10.54, 22.79], [-5.9, -6.72, 24.24], [-3.92, -1.44, 24.83], [-5.9, -4.35, 25.0], [-5.94, -10.62, 25.04], [-7.87, -7.22, 25.28], [-3.97, -9.54, 25.39], [-7.85, -5.08, 25.76], [-5.89, -3.74, 27.17], [-5.97, -10.98, 27.4], [-5.91, -1.5, 27.36], [-3.89, -10.07, 27.8], [-3.9, -4.41, 27.94], [-5.89, -7.4, 28.03], [-7.79, -2.06, 28.44], [-7.87, -8.83, 7.1], [-1.97, -3.73, 7.31], [-3.94, -6.65, 7.72], [-3.94, -1.17, 7.78], [-9.84, -9.48, 7.9], [-1.97, -0.04, 8.05], [-9.84, -7.32, 8.42], [-7.87, -5.97, 9.82], [-3.94, -1.45, 9.98], [-3.94, -3.8, 10.13], [-1.97, -0.3, 10.46], [-9.84, -6.72, 10.61], [-3.93, -9.6, 10.59], [-1.97, -4.24, 11.19], [-1.97, -0.42, 12.66], [-7.87, -6.85, 13.32], [-9.84, -9.69, 13.34], [-1.97, -4.28, 13.43], [-3.93, -0.87, 13.7], [-7.87, -3.19, 13.79], [-3.93, -10.49, 14.13], [-9.84, -9.11, 15.53], [-1.97, -4.61, 15.87], [-9.84, -6.93, 15.95], [-7.87, -3.52, 16.23], [-7.87, -9.9, 16.32], [-1.97, -0.95, 16.34], [-3.93, -7.38, 17.0], [-7.87, -3.58, 18.45], [-9.84, -10.01, 19.11], [-3.93, -1.05, 19.13], [-3.93, -7.44, 19.22], [-1.97, -4.03, 19.5], [-9.84, -6.35, 19.58], [-1.97, -1.85, 19.92], [-7.87, -0.47, 21.32], [-3.93, -7.77, 21.66], [-3.93, -10.08, 21.75], [-9.84, -6.67, 22.02], [-1.97, -1.27, 22.11], [-3.93, -4.11, 22.13], [-9.84, -10.54, 22.79], [-9.82, -6.73, 24.21], [-7.89, -1.43, 24.85], [-1.94, -4.32, 25.04], [-9.81, -10.55, 24.99], [-3.92, -7.23, 25.26], [-7.85, -9.49, 25.31], [-3.92, -5.08, 25.7], [-1.92, -3.69, 27.23], [-9.79, -11.01, 27.21], [-2.02, -1.5, 27.63], [-7.98, -9.86, 27.95], [-7.81, -4.37, 28.04], [-9.88, -7.35, 27.71], [-4.02, -2.07, 28.38], [-10.78, -11.52, 48.8], [-9.48, -10.26, 48.83], [-3.53, -8.22, 48.9], [-5.56, -10.25, 48.44], [-6.51, -9.34, 47.2], [-4.65, -11.2, 47.19], [-7.58, -0.48, 46.1], [-9.5, -10.26, 46.19], [-3.59, -0.42, 46.11], [-6.52, -11.22, 44.93], [-4.58, -9.28, 44.92], [-5.55, -10.25, 43.68], [-7.52, -0.42, 43.59], [-9.49, -10.25, 43.5], [-10.47, -9.26, 42.31], [-4.57, -7.3, 42.31], [-3.59, -8.28, 41.12], [-5.55, -10.25, 41.03], [-7.52, -8.28, 40.94], [-10.47, -11.23, 39.75], [-0.63, -1.4, 39.75], [-9.48, -10.25, 38.55], [-3.58, -8.28, 38.47], [-5.55, -10.25, 38.38], [-6.53, -9.26, 37.18], [-4.57, -11.23, 37.19], [-7.52, -0.42, 35.99], [-9.49, -10.25, 35.9], [-3.58, -0.42, 35.82], [-6.53, -11.24, 34.63], [-4.57, -9.25, 34.61], [-5.58, -10.23, 33.45], [-7.45, -0.48, 33.41], [-9.44, -10.32, 33.38], [-10.61, -9.25, 32.47], [-4.81, -7.17, 32.31], [-3.75, -8.25, 31.34], [-5.79, -10.0, 30.86], [-8.25, -9.64, 30.02], [-8.22, -1.2, 30.23], [-6.84, -7.59, 48.8], [-5.55, -6.33, 48.83], [-7.46, -4.28, 48.9], [-9.49, -6.32, 48.44], [-2.57, -5.41, 47.2], [-8.58, -7.27, 47.19], [-7.58, -8.34, 46.1], [-5.56, -6.32, 46.19], [-3.59, -8.28, 46.11], [-2.58, -7.29, 44.93], [-8.52, -5.35, 44.92], [-9.48, -6.32, 43.68], [-7.52, -8.28, 43.59], [-5.55, -6.31, 43.5], [-6.53, -5.33, 42.31], [-8.5, -3.36, 42.31], [-7.52, -4.35, 41.12], [-9.49, -6.32, 41.03], [-3.58, -4.35, 40.94], [-6.53, -7.3, 39.75], [-8.5, -9.27, 39.75], [-5.55, -6.32, 38.55], [-7.52, -4.35, 38.47], [-9.49, -6.31, 38.38], [-2.6, -5.33, 37.18], [-8.5, -7.3, 37.19], [-7.52, -8.28, 35.99], [-5.55, -6.32, 35.9], [-3.58, -8.28, 35.82], [-2.64, -7.29, 34.61], [-8.55, -5.35, 34.71], [-9.5, -6.29, 33.46], [-7.61, -8.26, 33.47], [-5.9, -6.04, 33.23], [-6.76, -5.32, 31.77], [-8.39, -3.34, 31.61], [-7.7, -4.52, 30.37], [-9.77, -6.53, 30.83], [-3.78, -4.64, 30.23], [-9.91, -10.45, 30.21], [-2.91, -3.66, 48.8], [-1.61, -2.4, 48.83], [-3.53, -0.35, 48.9], [-5.56, -2.39, 48.44], [-6.51, -1.48, 47.2], [-4.65, -3.34, 47.19], [-3.65, -4.41, 46.1], [-1.63, -2.39, 46.19], [-7.52, -4.35, 46.11], [-6.52, -3.35, 44.93], [-4.58, -1.42, 44.92], [-5.55, -2.39, 43.68], [-3.58, -4.35, 43.59], [-1.62, -2.38, 43.5], [-2.6, -1.4, 42.31], [-8.5, -11.23, 42.31], [-3.59, -0.42, 41.12], [-5.55, -2.38, 41.03], [-7.52, -0.42, 40.94], [-2.6, -3.37, 39.75], [-4.57, -5.33, 39.75], [-1.61, -2.39, 38.55], [-3.58, -0.42, 38.47], [-5.55, -2.38, 38.38], [-6.53, -1.4, 37.18], [-4.57, -3.36, 37.19], [-3.59, -4.35, 35.99], [-1.62, -2.38, 35.9], [-7.52, -4.35, 35.82], [-6.48, -3.37, 34.67], [-4.53, -1.43, 34.62], [-5.49, -2.44, 33.42], [-3.54, -4.34, 33.33], [-1.32, -2.59, 33.11], [-2.23, -1.46, 32.0], [-8.38, -11.37, 32.3], [-3.42, -0.47, 31.09], [-5.12, -2.4, 30.74], [-3.74, -11.13, 29.74], [-5.12, -6.02, 30.04]], "relaxed_positions_A": [[-3.94, -8.83, 7.1], [-5.9, -3.73, 7.31], [-7.87, -6.65, 7.72], [-7.87, -1.17, 7.78], [-5.9, -9.48, 7.9], [-5.9, -0.04, 8.05], [-5.9, -7.32, 8.42], [-3.94, -5.97, 9.82], [-7.87, -1.45, 9.98], [-7.87, -3.8, 10.13], [-5.91, -0.3, 10.46], [-5.9, -6.72, 10.61], [-7.87, -9.6, 10.59], [-5.9, -4.24, 11.19], [-5.9, -0.42, 12.66], [-3.93, -6.85, 13.32], [-5.9, -9.69, 13.34], [-5.9, -4.28, 13.43], [-7.87, -0.87, 13.7], [-3.93, -3.19, 13.79], [-7.87, -10.49, 14.13], [-5.9, -9.11, 15.53], [-5.9, -4.61, 15.87], [-5.9, -6.93, 15.95], [-3.93, -3.52, 16.23], [-3.93, -9.9, 16.32], [-5.9, -0.95, 16.34], [-7.87, -7.38, 17.0], [-3.93, -3.58, 18.45], [-5.9, -10.01, 19.11], [-7.87, -1.05, 19.13], [-7.87, -7.44, 19.22], [-5.9, -4.03, 19.5], [-5.9, -6.35, 19.58], [-5.9, -1.85, 19.92], [-3.93, -0.47, 21.32], [-7.87, -7.77, 21.66], [-7.87, -10.08, 21.75], [-5.9, -6.67, 22.02], [-5.9, -1.27, 22.11], [-7.87, -4.11, 22.13], [-5.9, -10.54, 22.79], [-5.93, -6.69, 24.26], [-3.92, -1.39, 24.89], [-5.92, -4.25, 24.97], [-5.95, -10.63, 25.07], [-7.9, -7.18, 25.3], [-3.99, -9.52, 25.46], [-7.87, -5.02, 25.78], [-5.92, -3.7, 27.2], [-5.98, -10.9, 27.53], [-5.94, -1.45, 27.4], [-3.89, -9.95, 27.82], [-3.91, -4.42, 27.97], [-5.91, -7.3, 28.13], [-7.83, -2.08, 28.53], [-7.87, -8.83, 7.1], [-1.97, -3.73, 7.31], [-3.94, -6.65, 7.72], [-3.94, -1.17, 7.78], [-9.84, -9.48, 7.9], [-1.97, -0.04, 8.05], [-9.84, -7.32, 8.42], [-7.87, -5.97, 9.82], [-3.94, -1.45, 9.98], [-3.94, -3.8, 10.13], [-1.97, -0.3, 10.46], [-9.84, -6.72, 10.61], [-3.93, -9.6, 10.59], [-1.97, -4.24, 11.19], [-1.97, -0.42, 12.66], [-7.87, -6.85, 13.32], [-9.84, -9.69, 13.34], [-1.97, -4.28, 13.43], [-3.93, -0.87, 13.7], [-7.87, -3.19, 13.79], [-3.93, -10.49, 14.13], [-9.84, -9.11, 15.53], [-1.97, -4.61, 15.87], [-9.84, -6.93, 15.95], [-7.87, -3.52, 16.23], [-7.87, -9.9, 16.32], [-1.97, -0.95, 16.34], [-3.93, -7.38, 17.0], [-7.87, -3.58, 18.45], [-9.84, -10.01, 19.11], [-3.93, -1.05, 19.13], [-3.93, -7.44, 19.22], [-1.97, -4.03, 19.5], [-9.84, -6.35, 19.58], [-1.97, -1.85, 19.92], [-7.87, -0.47, 21.32], [-3.93, -7.77, 21.66], [-3.93, -10.08, 21.75], [-9.84, -6.67, 22.02], [-1.97, -1.27, 22.11], [-3.93, -4.11, 22.13], [-9.84, -10.54, 22.79], [-9.84, -6.75, 24.22], [-7.91, -1.38, 24.91], [-1.96, -4.21, 25.01], [-9.81, -10.54, 25.03], [-3.94, -7.19, 25.24], [-7.84, -9.47, 25.4], [-3.94, -5.02, 25.72], [-1.95, -3.65, 27.23], [-9.79, -10.94, 27.29], [-2.05, -1.45, 27.66], [-7.98, -9.74, 28.0], [-7.85, -4.39, 28.05], [-9.94, -7.28, 27.67], [-4.04, -2.07, 28.44], [-10.74, -11.59, 48.8], [-9.44, -10.32, 48.84], [-3.49, -8.28, 48.91], [-5.52, -10.31, 48.45], [-6.47, -9.4, 47.2], [-4.61, -11.26, 47.2], [-7.54, -0.54, 46.1], [-9.46, -10.32, 46.19], [-3.55, -0.48, 46.12], [-6.48, -11.28, 44.93], [-4.54, -9.34, 44.92], [-5.51, -10.31, 43.68], [-7.48, -0.48, 43.59], [-9.45, -10.31, 43.5], [-10.43, -9.33, 42.31], [-4.53, -7.36, 42.31], [-3.55, -8.34, 41.12], [-5.51, -10.31, 41.03], [-7.48, -8.35, 40.94], [-10.43, -11.3, 39.75], [-0.59, -1.47, 39.75], [-9.44, -10.31, 38.56], [-3.54, -8.34, 38.47], [-5.51, -10.31, 38.38], [-6.49, -9.33, 37.19], [-4.53, -11.29, 37.19], [-7.48, -0.48, 36.0], [-9.45, -10.31, 35.91], [-3.54, -0.48, 35.82], [-6.5, -11.31, 34.63], [-4.53, -9.32, 34.63], [-5.53, -10.3, 33.47], [-7.4, -0.53, 33.4], [-9.37, -10.41, 33.41], [-10.57, -9.32, 32.57], [-4.74, -7.22, 32.38], [-3.69, -8.31, 31.44], [-5.73, -10.02, 30.85], [-8.28, -9.42, 30.18], [-8.2, -1.17, 30.23], [-6.8, -7.66, 48.8], [-5.51, -6.39, 48.84], [-7.42, -4.35, 48.91], [-9.45, -6.38, 48.45], [-2.53, -5.47, 47.2], [-8.54, -7.33, 47.2], [-7.54, -8.4, 46.1], [-5.52, -6.39, 46.19], [-3.55, -8.35, 46.12], [-2.54, -7.35, 44.93], [-8.48, -5.41, 44.92], [-9.44, -6.38, 43.68], [-7.48, -8.34, 43.59], [-5.51, -6.38, 43.5], [-6.49, -5.39, 42.31], [-8.46, -3.43, 42.31], [-7.48, -4.41, 41.12], [-9.45, -6.38, 41.03], [-3.54, -4.41, 40.94], [-6.49, -7.36, 39.75], [-8.46, -9.33, 39.75], [-5.51, -6.38, 38.56], [-7.48, -4.41, 38.47], [-9.45, -6.38, 38.38], [-2.56, -5.39, 37.19], [-8.46, -7.36, 37.19], [-7.48, -8.34, 36.0], [-5.51, -6.38, 35.91], [-3.54, -8.35, 35.82], [-2.59, -7.35, 34.63], [-8.5, -5.4, 34.68], [-9.46, -6.36, 33.46], [-7.55, -8.33, 33.47], [-5.86, -6.12, 33.29], [-6.71, -5.35, 31.84], [-8.41, -3.37, 31.66], [-7.66, -4.54, 30.46], [-9.46, -6.87, 30.78], [-3.78, -4.59, 30.37], [-9.87, -10.37, 30.27], [-2.87, -3.72, 48.8], [-1.57, -2.46, 48.84], [-3.49, -0.42, 48.91], [-5.52, -2.45, 48.45], [-6.47, -1.54, 47.2], [-4.61, -3.4, 47.2], [-3.6, -4.47, 46.1], [-1.59, -2.46, 46.19], [-7.48, -4.42, 46.12], [-6.48, -3.42, 44.93], [-4.54, -1.48, 44.92], [-5.51, -2.45, 43.68], [-3.54, -4.41, 43.59], [-1.58, -2.45, 43.5], [-2.56, -1.46, 42.31], [-8.46, -11.29, 42.31], [-3.55, -0.48, 41.12], [-5.51, -2.45, 41.03], [-7.48, -0.48, 40.94], [-2.56, -3.43, 39.75], [-4.53, -5.4, 39.75], [-1.57, -2.45, 38.56], [-3.54, -0.48, 38.47], [-5.51, -2.45, 38.38], [-6.49, -1.46, 37.19], [-4.53, -3.43, 37.19], [-3.55, -4.41, 36.0], [-1.58, -2.45, 35.91], [-7.48, -4.41, 35.82], [-6.44, -3.44, 34.66], [-4.49, -1.5, 34.63], [-5.44, -2.5, 33.44], [-3.47, -4.43, 33.19], [-1.34, -2.59, 33.13], [-2.23, -1.46, 32.0], [-8.34, -11.39, 32.27], [-3.37, -0.46, 31.05], [-5.15, -2.42, 30.73], [-3.65, -11.14, 29.81], [-4.99, -6.04, 30.16]], "largest_force_eV_per_A": 0.099}, "notes_on_the_results": {"warnings": ["The slab of Gd₃BiO₃ carries a field, by which its levels are put 0.49 eV higher at the interface than in its middle. The values are less sure for that.", "Alone, the slab of Gd₃BiO₃ has states deep in its gap, as a face that isn't fully reconstructed does. Its bare levels, the dipole and the work may therefore be far from a real surface's, and so may the line-up where the crystals hardly bond.", "The slab of BaCu₂O₂ carries a field, by which its levels are put 0.37 eV lower at the interface than in its middle. The values are less sure for that.", "Alone, the slab of BaCu₂O₂ has states deep in its gap, as a face that isn't fully reconstructed does. Its bare levels, the dipole and the work may therefore be far from a real surface's, and so may the line-up where the crystals hardly bond.", "In r²SCAN's narrower gaps the two crystals' bands overlap, so charge that passes between them may make the offsets too small.", "The joined cell has rearranged, moving an atom of Cu in BaCu₂O₂ by 1.9 Å, and another search could end elsewhere.", "Alone, the slab of BaCu₂O₂ has rearranged, moving an atom of Cu by 1.9 Å, much as in the joined cell. Its bare levels are that slab's, and the work is measured against it.", "Relaxation hadn't settled in the joined cell (0.10 eV/Å)."]}, "run_times": ["structure search with the learned potential PET-MAD and D3 (232 atoms): 431 s on 16 vCPUs (AMD EPYC).", "r²SCAN+rVV10 potentials and edges of a bulk crystal in our DFT code (14 atoms): 13 s on 16 vCPUs (Intel Xeon).", "HSE06 band edges of a bulk crystal in our DFT code (14 atoms): 165 s on 16 vCPUs (Intel Xeon).", "r²SCAN+rVV10 potentials and edges of a bulk crystal in our DFT code (10 atoms): 6 s on 16 vCPUs (AMD EPYC).", "HSE06 band edges of a bulk crystal in our DFT code (10 atoms): 7 s on 16 vCPUs (AMD EPYC).", "r²SCAN+rVV10 relaxation of a slab in our DFT code, 4 runs (112 to 232 atoms): 897 to 9,689 s each on 16 vCPUs (AMD EPYC, Intel Xeon).", "r²SCAN+rVV10 single point of a slab in our DFT code (232 atoms): 1,655 s on 60 vCPUs (Intel Xeon).", "r²SCAN+rVV10 single point of a slab in our DFT code (112 atoms): 568 s on 16 vCPUs (AMD EPYC).", "r²SCAN+rVV10 relaxation of a slab in our DFT code (120 atoms): 262 s on 16 vCPUs (Intel Xeon).", "r²SCAN+rVV10 single point of a slab in our DFT code (120 atoms): 149 s on 16 vCPUs (Intel Xeon)."]}